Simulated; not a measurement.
{"title": "Electromigration barriers: the Al antisite with a vacancy in Al2Ca", "crystal": {"formula": "Al2Ca", "structure": "C15", "space group": "Fd-3m (227)", "r²SCAN conventional cell's edges in Å, and its angles": [7.983, 7.983, 7.983, 90.0, 90.0, 90.0]}, "method": "Plane-wave PAW DFT in our DFT code, in a periodic cell of 96 sites, at the perfect crystal's lattice at 0 K, with no spin–orbit coupling or zero-point energy. The learned potential PET-MAD proposed the starting structures, and gives none of the values. Structures and vibrations are r²SCAN's, without spin, with 0.25 eV of Gaussian smearing and k-points about 0.23 Å⁻¹ apart. Energies are single points on an interpolated mesh that is three times as fine, extrapolated from 0.15 eV of smearing to none, each with a search for lower electronic and magnetic states at 0.39 Å⁻¹. PBEsol and RPBE take those structures, scaled to their own volumes of the crystal. The smooth cutoff's middle is 360 eV in r²SCAN and 360 eV in the others. Each energy is corrected to zero pressure, by r²SCAN's stress and bulk modulus. The vibrations of form 2 and the saddle of hop 1 were run separately, in 4 minutes on an H100, and aren't among its listed runs.", "lab_check": "This method missed its lab check. The main method differed from the measured values of 12 energies of vacancies' formation and migration by 12% on average; 5 elements' activation energies of self-diffusion by 3% on average; 5 elements' diffusion coefficients at high temperatures by a factor of 6.9 on average (all too low); 7 tracers' activation energies in compounds by 27% on average (5 too high); and 4 tracers' diffusion coefficients in compounds by a factor of 110 on average (all too low). Those are in Al, Co, Cu, Mo, MoSi2, Ni2Si, Ni3Al, NiAl, TiAl and W, and we found no firm value for Ru, Rh or Ir. Only the compounds' tracers were outside our limits. Compounds were taken as exactly stoichiometric, though a slight excess of one element can move their energies by more than these misses.", "our_tests": "In r²SCAN, in five or six crystals of high symmetry, cells of over twice the size moved 24 single defects' formation energies by 2% on average (0.13 eV at most), and 10 vacancies' barriers by 2% (0.08 eV). One of those cells' 9 searches for an interstitial missed its lowest form, by 0.2 eV. Denser k-points moved such energies by under 1% on average, and prefactors by up to threefold. A second search, on another potential, repeated 20 of 20 defects' barriers, and VASP's single points differed on 13 by under 1% on average (0.04 eV at most). A search can still miss a lower form or route. ", "about": "As this defect travels it carries 1 Al atom with it and 2 Ca atoms the other way. A migration barrier is the highest saddle of the lowest route found on which the defect advances without end, over the lowest form that has the same atoms, which needn't lie on that route. How much it carries depends on its number too, so the activation energy adds its formation energy, with atoms taken from or given to the bulk. That is an effective energy at 300 °C, with the chemical potentials that the bulk's single defects set at the exact composition. Rates are from classical harmonic transition-state theory, with the forms in equilibrium with each other, and are poor for barriers under about 0.15 eV. All methods use r²SCAN's vibrations of all the free atoms, in which any mode under 1.0 THz counts as that, but for a saddle's unstable one. Diffusion is that of a walk on the listed hops. A hop with no prefactor of its own takes that of r²SCAN's limiting one, and a form with no vibrations of its own takes the entropy of r²SCAN's lowest. The walk's count of parallel paths can be threefold off. The temperatures stand for a working chip, an accelerated test and the hottest step in making its wiring, at zero pressure. The current's force isn't calculated here. Lengths are in Å, volumes in Å³, charges in e and moments in μB. Bader charges are rough, and are left out where the program found their basins unstable.", "search": {"about": "The potential tried hops of near atoms of either element into an empty site, and of two in a chain where one alone fell back. The defect had to stay within about 5 Å across, with at most three further misplaced atoms or empty sites. It sought no saddle over 7 eV. r²SCAN screened the likely hops by single points, and refined the lowest routes by climbing-image elastic bands.", "on the potential": {"forms": 19, "elastic bands": 40}, "in r²SCAN": {"single points": 14, "relaxations": 3, "elastic bands": 2}}, "effective formation energy of its lowest form, eV": {"r²SCAN": 2.78, "PBEsol": 3.01, "RPBE": 2.53, "spread": "0.48 eV, or 17% of their mean size"}, "binding energy of form 1 against its parts far apart (Ca vacancy and Al on Ca's site), in eV, positive if bound": {"r²SCAN": 0.02, "PBEsol": 0.01, "RPBE": 0.01}, "supercell": [[7.9829, 7.9829, 7.9829], [-7.9829, 7.9829, 7.9829], [-7.9829, -7.9829, 7.9829]], "perfect crystal, in r²SCAN": {"Al": {"mean Bader charge": -0.64, "mean Bader volume": 24.5}, "Ca": {"mean Bader charge": 1.27, "mean Bader volume": 14.6}}, "forms, with energies over each method's lowest": [{"form": 1, "energy, eV": {"r²SCAN": 0.0, "PBEsol": 0.0, "RPBE": 0.0}, "in r²SCAN": {"parts": [{"part": "Ca vacancy", "neighbours": {"Ca": "1 at 3.25, 2 at 3.28, 1 at 3.31", "Al": "11 at 3.33 to 3.35, 1 at 3.37"}, "neighbours in the perfect cell": {"Al": "12 at 3.31", "Ca": "4 at 3.46"}, "neighbours' mean Bader charges": {"Ca": 1.3, "Al": -0.57}}, {"part": "Al on Ca's site", "neighbours": {"Al": "2 at 2.89, 1 at 2.99, 2 at 3.15, 1 at 3.37, 2 at 3.44, 2 at 3.55, 2 at 3.65", "Ca": "1 at 3.24, 2 at 3.31"}, "Bader charge": -0.03, "Bader volume": 23.1}], "the parts' distances from each other, from an antisite's lattice site": [5.64], "structure": {"elements, in order": "Al65Ca30", "positions": [[0.9933, 0.9926, 0.9923], [1.0401, 3.0114, 3.0266], [-5.0158, 9.0194, 11.0135], [-5.003, -4.985, 8.9861], [-3.0078, 0.977, 4.9636], [-3.0028, 2.9759, 6.9604], [-1.0128, 0.9913, 6.9525], [-1.0011, 2.9746, 4.9737], [1.0213, 5.0048, 4.985], [1.0136, 7.0094, 6.9694], [2.9978, 5.0049, 6.9615], [-4.9663, -1.004, 12.9492], [-2.9833, -2.9712, 8.9738], [-2.9774, -1.0116, 10.9603], [-8.9737, 5.0118, 18.9492], [-0.9772, -0.9739, 8.96], [1.0305, 0.9913, 8.9957], [1.0224, 2.9761, 10.9857], [-4.9636, 8.96, 18.9736], [3.0092, 2.9746, 8.984], [4.9704, 4.9793, 8.9547], [-3.0229, -1.0165, 2.9661], [-8.9843, 4.9837, 10.9649], [-1.0117, -1.0086, 0.986], [-6.9711, 0.9915, 8.9884], [-6.9786, 2.9852, 10.976], [-4.9592, 0.9912, 10.9596], [-4.9693, 2.9922, 8.9748], [-3.0145, 5.0242, 9.0055], [-3.0196, 7.0342, 11.0026], [-1.0224, 5.0241, 10.9974], [-1.0348, 7.0224, 9.0177], [0.9797, 8.98, 8.9888], [0.9754, 10.9755, 10.9744], [2.9695, 8.9581, 10.9606], [-4.9968, 2.9906, 16.9628], [-2.9767, 0.9911, 12.9421], [-2.9931, 2.9852, 14.9616], [-1.0054, 0.9915, 14.954], [-0.9919, 2.9922, 12.9522], [0.9945, 4.986, 12.9597], [-6.9765, -1.0089, 6.9885], [-4.9914, -2.9913, 6.9975], [-5.007, -1.0162, 4.966], [-10.9607, 0.9752, 12.9964], [-10.9744, 2.9926, 14.9905], [-8.9888, 0.9969, 14.9863], [-8.9798, 2.9906, 12.9798], [-6.983, 4.9953, 12.9719], [-6.9805, 7.0021, 14.9634], [-4.989, 4.9953, 14.9659], [-5.008, 7.0252, 12.9909], [-3.0305, 9.0193, 12.9987], [-3.0267, 10.9944, 14.9255], [-0.9922, 8.9755, 14.9726], [-1.0031, 10.9809, 12.986], [0.9853, 12.9746, 12.9744], [-6.9884, 6.9741, 6.9765], [-4.9768, 4.986, 6.9885], [-12.9491, -1.0162, 12.9899], [-2.982, 4.9837, 16.9673], [-10.9491, -1.0165, 11.0058], [-8.9548, -3.0037, 10.9954], [-8.9689, -1.0087, 8.9947], [3.6967, 4.1519, 4.286], [5.9495, 5.941, 5.9187], [1.8854, 5.8901, 9.8836], [3.9802, 7.9679, 7.9678], [-2.0171, 1.9808, 1.9741], [-0.0028, -0.0011, 11.9553], [-5.9829, -6.001, 5.9862], [-3.9983, -3.9984, 3.9807], [-1.9982, -2.0045, 5.9576], [0.0005, 0.0155, 3.9849], [1.9248, 2.1061, 6.0582], [-3.9836, 3.9932, 11.9665], [-1.9989, 5.9812, 13.9906], [-0.0227, 7.9946, 11.9731], [-5.9862, 1.9819, 5.9829], [-3.9808, 3.9846, 3.9984], [-1.9006, 5.89, 6.0976], [-7.9712, -3.9987, 7.995], [-5.9188, -2.042, 10.0164], [-3.9724, -0.0011, 7.9858], [-1.8772, 2.1231, 9.8601], [-7.994, 3.9949, 15.9769], [-5.9577, 5.9784, 17.964], [-3.9849, 7.9984, 15.9654], [-9.957, 1.9807, 10.0001], [-7.995, 3.9842, 7.9712], [-6.0077, 5.9813, 9.9819], [-3.9902, 7.9946, 8.0057], [-2.1059, 10.0991, 10.0889], [-7.9678, -0.015, 11.9857], [-5.9814, 2.0173, 13.9644]]}}}, {"form": 2, "energy, eV": {"r²SCAN": 0.03, "PBEsol": 0.16, "RPBE": 0.1}, "in r²SCAN": {"parts": ["Ca vacancy", "Ca vacancy", {"part": "Al interstitial", "neighbours": {"Al": "6 at 2.81"}}], "the parts' distances from each other": [3.46, 1.72, 1.73], "its vibrations' entropy over form 1's, with thermal expansion, in k": -1.4, "its share of these defects at 300 °C": 0.02}}, {"form": 3, "energy, eV": {"r²SCAN": 0.83, "PBEsol": 0.64, "RPBE": 0.72}, "in r²SCAN": {"parts": ["Al vacancy", "Al on Ca's site", "Al on Ca's site"], "the parts' distances from each other, from an antisite's lattice site": [3.31, 3.31, 5.64]}}], "hops, with energies likewise": [{"hop": 1, "from form": 1, "to form": 2, "moves": ["Ca goes 3.15 Å along about ⟨-111⟩, from Ca's site to Ca's site", "Al goes 1.53 Å along about ⟨12-1⟩, from Ca's site to off the sites"], "saddle, eV": {"r²SCAN": 0.79, "PBEsol": 0.81, "RPBE": 0.71}, "r²SCAN Vineyard prefactor from form 1, THz": 0.8}, {"hop": 2, "from form": 1, "to form": 3, "moves": ["Al goes 3.64 Å, from Al's site to Ca's site"], "saddle, eV": {"r²SCAN": 1.06, "PBEsol": 0.99, "RPBE": 0.95}, "r²SCAN Vineyard prefactor from form 1, THz": 1.6}], "directions": {"in any direction": {"the hops in one period of r²SCAN's route, each in some orientation and sense": [2, 2, 1, 1, 2, 2, 1, 1], "limiting hop": {"r²SCAN": 2, "PBEsol": 2, "RPBE": 2}, "migration barrier, eV": {"r²SCAN": 1.06, "PBEsol": 0.99, "RPBE": 0.95, "spread": "0.11 eV, or 11% of their mean size"}, "activation energy, with its formation, eV": {"r²SCAN": 3.84, "PBEsol": 3.99, "RPBE": 3.48, "spread": "0.52 eV, or 14% of their mean size"}, "r²SCAN migration volume": 5.1, "rates": {"r²SCAN unstable mode, i THz": 2.1, "r²SCAN Vineyard prefactor from form 1, in the fixed cell, THz": 1.6, "prefactor with thermal expansion, as used, THz": 4.9, "log10 of the passages over one such saddle each way, per second, over the number of defects in the lowest form": {"100 °C": {"r²SCAN": -1.7, "PBEsol": -0.6, "RPBE": -0.1, "spread": 1.6}, "300 °C": {"r²SCAN": 3.3, "PBEsol": 4.0, "RPBE": 4.4, "spread": 1.1}, "400 °C": {"r²SCAN": 4.7, "PBEsol": 5.3, "RPBE": 5.6, "spread": 0.9}}}, "log10 of the defect's own diffusion coefficient at 300 °C, in cm²/s": {"r²SCAN": -12.5, "PBEsol": -11.9, "RPBE": -11.5}, "limiting saddle, in r²SCAN": {"moving atoms": [{"element": "Al", "off the straight line": 0.24, "neighbours": {"Al": "1 at 2.61, 1 at 2.63, 1 at 2.71", "Ca": "1 at 3.04, 1 at 3.05"}, "Bader charge": -0.59, "Bader volume": 29.3}], "structure": {"elements, in order": "Al65Ca30", "positions": [[0.9631, 1.0014, 0.997], [0.9249, 2.9344, 2.969], [-4.9769, 9.0758, 11.026], [-4.9968, -4.9943, 8.9927], [-3.0109, 0.9899, 4.9942], [-3.0275, 2.982, 6.9591], [-1.0118, 0.9846, 6.956], [-0.9422, 3.0495, 5.052], [0.5413, 4.5665, 6.7322], [1.0052, 7.1285, 6.9272], [3.1368, 4.9588, 6.7742], [-4.9326, -0.8815, 13.0255], [-2.9917, -2.9822, 8.9843], [-2.9563, -0.948, 10.9527], [-9.0452, 4.9824, 18.9763], [-0.9937, -0.963, 8.9665], [1.0243, 0.998, 8.9721], [1.0128, 2.9831, 10.974], [-4.9818, 8.9656, 18.9639], [2.9829, 2.9632, 8.9473], [4.9558, 4.9689, 8.9295], [-3.0261, -1.016, 2.9623], [-8.9895, 4.9905, 10.9708], [-1.0181, -1.0169, 0.9828], [-6.9656, 0.9721, 9.0037], [-6.9837, 2.9974, 10.978], [-4.9782, 0.995, 10.9587], [-4.9778, 2.9962, 8.9827], [-3.0174, 5.0238, 8.9858], [-3.0206, 7.0171, 10.9977], [-1.0221, 5.0197, 10.9868], [-1.0419, 6.9775, 8.9813], [0.9779, 8.9647, 8.9786], [0.9748, 10.9787, 10.9865], [2.9633, 8.9573, 10.9615], [-5.0095, 2.9966, 16.9613], [-2.9683, 1.0168, 12.9608], [-2.9901, 3.0067, 14.9594], [-1.0016, 1.0018, 14.9503], [-1.0031, 2.999, 12.9471], [1.0028, 4.9943, 12.9446], [-6.9682, -1.0246, 7.0063], [-5.0013, -2.9898, 7.0128], [-5.0123, -1.0227, 4.9711], [-10.9852, 1.0057, 12.982], [-10.9868, 3.0003, 14.9848], [-9.0107, 1.0157, 14.9817], [-9.0, 3.0029, 12.9722], [-6.9959, 5.0086, 12.9627], [-6.9806, 6.9975, 14.9652], [-4.9928, 4.9993, 14.9717], [-4.9894, 7.0015, 12.9778], [-2.9729, 8.9577, 13.0011], [-2.9559, 10.9289, 15.0008], [-0.9718, 8.9499, 14.9897], [-0.9794, 10.9494, 12.9907], [0.9816, 12.9672, 12.9636], [-6.997, 6.9784, 6.9816], [-5.0004, 4.9884, 6.9911], [-12.9887, -0.9957, 12.9773], [-2.9799, 4.9693, 16.9892], [-10.9672, -1.0105, 11.0038], [-8.9956, -3.0453, 10.9783], [-8.9533, -1.0195, 9.0188], [4.3394, 3.6331, 4.3259], [5.9705, 5.9537, 5.9218], [1.8826, 5.8785, 9.8227], [3.9946, 7.9816, 7.9779], [-2.0464, 1.9635, 1.9741], [-0.0078, 0.0049, 11.9518], [-5.9974, -5.9898, 5.9831], [-4.015, -3.991, 3.9614], [-2.0102, -2.0027, 5.9599], [-0.007, 0.0248, 3.9936], [2.034, 2.0116, 5.9825], [-3.9884, 4.0055, 11.9624], [-1.9896, 5.9775, 13.9937], [-0.0021, 7.9632, 11.9551], [-5.9963, 1.9737, 5.9867], [-3.9937, 3.9816, 4.0026], [-2.0439, 5.9983, 6.0354], [-7.9677, -3.9891, 8.0104], [-5.8723, -2.1231, 10.1558], [-3.9925, -0.0105, 8.0019], [-1.8847, 2.1255, 9.8518], [-8.0037, 4.0054, 15.979], [-5.9766, 5.9739, 17.9677], [-3.9835, 7.9733, 15.988], [-9.9569, 1.9776, 10.0031], [-7.9818, 3.9839, 7.9853], [-6.0169, 5.9905, 9.9855], [-4.0123, 8.0063, 8.0167], [-2.0498, 10.0405, 10.0337], [-7.9865, 0.009, 11.9815], [-5.997, 2.0473, 13.9631]]}}}}, "for reference, copper's vacancy, calculated alike": {"migration barrier, eV": {"r²SCAN": 0.81, "PBEsol": 0.82, "RPBE": 0.69}, "activation energy, with its formation, eV": {"r²SCAN": 1.96, "PBEsol": 2.07, "RPBE": 1.68}}, "run_times": ["r²SCAN relaxation of the crystal, and its stresses in each functional, in our DFT code (6 atoms): 47 s on 16 vCPUs (AMD EPYC).", "r²SCAN relaxation in our DFT code (96 atoms): 10 s on 16 vCPUs (AMD EPYC).", "r²SCAN single point, with a search for lower electronic states, in our DFT code, 6 runs (95 to 96 atoms): 11 to 17 s each on one H200.", "PBEsol single point, with a search for lower electronic states, in our DFT code, 6 runs (95 to 96 atoms): 9 to 21 s each on one H200.", "RPBE single point, with a search for lower electronic states, in our DFT code, 6 runs (95 to 96 atoms): 10 to 12 s each on one H200.", "r²SCAN vibrations in our DFT code, 4 runs (95 to 96 atoms): 8 to 301 s each on one H200.", "search for forms and paths on a learned potential (95 atoms): 744 s on 16 vCPUs (AMD EPYC).", "r²SCAN single points on proposed structures in our DFT code, 3 runs (95 atoms): 7 to 11 s each on one H200.", "r²SCAN relaxation in our DFT code, 3 runs (95 atoms): 8 to 10 s each on one H200.", "r²SCAN climbing-image elastic band in our DFT code, 2 runs (95 atoms): 16 to 22 s each on one H200."]}